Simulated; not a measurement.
{"material": "amorphous La₅₁Al₃₇Si₁₂ oxide", "family": "silicate, aluminate and oxynitride glasses", "design": {"Al": 37, "Mg": 0, "Sr": 0, "La": 51, "Y": 0, "Sc": 0, "Ta": 0, "Ti": 0, "nitrogen": 0}, "nominal_atomic_percent": {"La": 19.92, "Al": 14.45, "Si": 4.69, "O": 60.94}, "method": "One small cell of this glass, which a learned potential quenched from the melt. r²SCAN in the DFT code relaxed the atoms without spin, in a cell whose volume the potential had set, and HSE06 was run on the result. A gap lies between a cell's highest filled and lowest empty levels at Γ, so tail and defect states count. The formation energy is from the elements' crystals and O₂ and N₂ molecules, with no correction. The quench is many orders of magnitude faster than any real melt's, and the glass has no hydrogen or pores, so a deposited film may be denser or lighter. This composition may crystallise or unmix when it is really melted.", "check_against_measurements": "None of these values has been checked against measurements.", "atoms_in_the_cell": {"Al": 12, "La": 16, "O": 50, "Si": 4}, "shows_crystalline_order": false, "formation_energy_ev_per_atom": -3.441, "r2scan_gap_ev": 4.254, "hse06_gap_ev": 5.251, "relaxation": {"converged": true, "steps": 7, "energy_change_ev": -0.099, "largest_force_left_ev_per_angstrom": 0.031}, "structure_from_the_learned_potential": {"cubic_cell_side_angstrom": 10.648, "positions_angstrom": {"Al": [[5.853, 8.89, 9.569], [9.81, 7.414, 0.727], [8.238, 2.565, 4.417], [0.733, 3.405, 4.42], [0.694, 6.089, 9.164], [6.937, 10.609, 7.153], [3.839, 7.044, 9.798], [2.073, 9.195, 0.654], [5.836, 3.624, 6.651], [7.802, 2.482, 8.718], [8.852, 8.177, 8.395], [7.649, 10.043, 4.114]], "La": [[5.442, 4.338, 3.399], [1.722, 5.992, 2.188], [3.768, 0.834, 8.817], [0.391, 9.903, 3.32], [5.787, 7.664, 6.401], [5.193, 8.402, 2.171], [2.946, 4.854, 6.973], [9.542, 3.339, 1.163], [9.439, 5.2, 6.603], [9.954, 0.033, 10.154], [1.576, 8.773, 7.443], [10.347, 0.9, 6.47], [3.817, 0.955, 5.14], [2.266, 2.074, 1.845], [6.695, 5.428, 9.267], [6.17, 1.442, 1.323]], "O": [[5.283, 0.511, 7.037], [8.835, 8.214, 10.193], [0.417, 8.617, 1.147], [6.716, 6.965, 3.335], [5.498, 5.364, 7.006], [3.118, 7.74, 0.672], [2.493, 0.211, 6.947], [0.652, 3.917, 2.727], [7.08, 9.57, 5.71], [1.849, 9.994, 9.752], [1.092, 3.198, 0.001], [4.532, 8.211, 8.516], [8.547, 4.095, 8.71], [0.693, 4.515, 8.365], [0.147, 6.041, 0.169], [7.111, 9.326, 8.4], [3.892, 6.399, 3.594], [1.605, 1.844, 4.324], [4.125, 2.472, 0.076], [2.558, 2.82, 8.367], [8.727, 8.762, 3.504], [6.153, 3.057, 8.306], [8.598, 0.826, 4.48], [7.781, 2.984, 2.766], [2.298, 6.721, 8.876], [10.341, 7.025, 8.061], [2.501, 10.306, 1.955], [3.423, 4.446, 1.633], [6.44, 10.289, 2.861], [1.269, 4.697, 5.457], [5.715, 7.39, 10.546], [10.502, 1.162, 1.527], [9.124, 6.597, 2.115], [7.741, 6.907, 7.709], [4.607, 2.208, 3.018], [1.737, 7.814, 3.733], [8.103, 1.805, 10.355], [4.344, 3.22, 5.8], [4.185, 8.887, 4.409], [5.377, 10.24, 10.581], [0.07, 1.847, 8.655], [8.854, 6.384, 4.79], [0.453, 9.665, 5.508], [7.059, 3.48, 5.387], [9.889, 9.632, 8.049], [3.11, 7.209, 6.072], [8.116, 1.225, 7.507], [9.779, 3.1, 5.13], [5.934, 4.174, 0.892], [4.212, 5.209, 9.822]], "Si": [[3.164, 7.596, 4.486], [4.378, 4.07, 0.361], [1.098, 3.052, 9.039], [8.352, 7.132, 3.466]]}}, "structure_relaxed_by_dft": {"cubic_cell_side_angstrom": 10.648, "positions_angstrom": {"Al": [[5.839, 8.878, 9.565], [9.809, 7.438, 0.728], [8.245, 2.544, 4.413], [0.727, 3.378, 4.419], [0.687, 6.088, 9.175], [6.94, 10.616, 7.153], [3.824, 7.035, 9.808], [2.06, 9.197, 0.651], [5.827, 3.581, 6.665], [7.81, 2.476, 8.726], [8.847, 8.175, 8.38], [7.67, 10.053, 4.111]], "La": [[5.446, 4.271, 3.442], [1.744, 5.992, 2.187], [3.761, 0.84, 8.823], [0.394, 9.94, 3.318], [5.793, 7.671, 6.397], [5.182, 8.432, 2.155], [2.945, 4.854, 6.994], [9.549, 3.311, 1.154], [9.46, 5.206, 6.592], [9.959, 0.015, 10.141], [1.579, 8.758, 7.431], [10.372, 0.903, 6.471], [3.809, 0.9, 5.152], [2.268, 2.08, 1.837], [6.691, 5.42, 9.247], [6.17, 1.444, 1.307]], "O": [[5.284, 0.519, 7.046], [8.835, 8.217, 10.177], [0.385, 8.675, 1.139], [6.718, 7.072, 3.391], [5.514, 5.344, 6.984], [3.093, 7.734, 0.674], [2.494, 0.221, 6.969], [0.67, 3.914, 2.732], [7.079, 9.596, 5.698], [1.853, 9.984, 9.743], [1.128, 3.249, 10.646], [4.521, 8.187, 8.521], [8.532, 4.1, 8.708], [0.673, 4.521, 8.361], [0.154, 6.07, 0.183], [7.091, 9.313, 8.384], [3.904, 6.383, 3.628], [1.557, 1.793, 4.316], [4.109, 2.477, 0.085], [2.535, 2.824, 8.344], [8.772, 8.792, 3.504], [6.153, 3.046, 8.326], [8.659, 0.816, 4.454], [7.765, 2.959, 2.765], [2.289, 6.72, 8.878], [10.339, 7.025, 8.069], [2.507, 10.319, 1.936], [3.454, 4.459, 1.657], [6.467, 10.287, 2.846], [1.284, 4.654, 5.464], [5.707, 7.4, 10.564], [10.507, 1.199, 1.513], [9.086, 6.633, 2.104], [7.744, 6.902, 7.686], [4.602, 2.197, 3.029], [1.76, 7.8, 3.701], [8.097, 1.808, 10.371], [4.323, 3.208, 5.814], [4.164, 8.899, 4.425], [5.356, 10.229, 10.574], [0.056, 1.87, 8.688], [8.864, 6.383, 4.767], [0.504, 9.691, 5.505], [7.028, 3.405, 5.383], [9.891, 9.624, 8.019], [3.091, 7.204, 6.066], [8.114, 1.229, 7.509], [9.766, 3.119, 5.135], [5.948, 4.138, 0.877], [4.207, 5.197, 9.835]], "Si": [[3.17, 7.592, 4.486], [4.39, 4.07, 0.376], [1.097, 3.069, 9.044], [8.355, 7.179, 3.469]]}}, "run_times": ["a learned potential's quench at 7 K/ps in LAMMPS, 4 melts to a run, 4 runs (399 to 402 atoms): 2,595 to 2,689 s each on 4 vCPUs (AMD EPYC).", "a learned potential's quench of 6 small cells in LAMMPS (82 atoms): 190 s on 4 vCPUs (AMD EPYC).", "r²SCAN relaxation, 6 runs (79 to 82 atoms): 31 to 164 s each on 16 vCPUs (AMD EPYC, Intel Xeon).", "r²SCAN single point, 6 runs (79 to 82 atoms): 7 to 15 s each on 16 vCPUs (AMD EPYC, Intel Xeon).", "HSE06 single point, 6 runs (79 to 82 atoms): 15 to 60 s each on 16 vCPUs (AMD EPYC, Intel Xeon)."]}